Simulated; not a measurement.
{"series": "Adsorption of chlorinating gases on Ge(100)-(2×1), with one H on each dimer atom", "what_changes": "the gas", "about": "These values are gathered from the members' own records, and the series may have further members that aren't given here. A pair of members is compared in the methods that have both. The methods disagree on it if two put it in opposite orders, each by more than any stated margin, and it's otherwise too close to tell if one is within that margin. Signs are counted likewise. A percentage is null where the mean size is within the margin. Agreement between methods doesn't show that they're right.", "quantities": [{"quantity": "adsorption energy, in eV", "methods_and_checks": ["Plane-wave PAW DFT, with one adsorbate in a periodic slab's cell. A learned potential proposed the poses, r²SCAN+rVV10 relaxed the best, and the other functionals took its lowest structure, which they relaxed again on metals and left as it was elsewhere, so another form may be lower in them. Each value is for the lowest structure found in which the adsorbate stays whole, counted from the clean slab and the free adsorbate, and is negative for binding. A member that reacted in every start, or in effect in its lowest structure, is missing. Reactions weren't searched for and no barrier was calculated, so a member with no remark on a lower product may be only metastable too. Members can also differ in their cell, as each one's coverage shows, and unlike surfaces in their slab's thickness and in how fully they're ended."], "members": [{"member": "HCl", "note": "0.8 per nm²; no bond to the surface; its class is unchecked against measurements", "r²SCAN+rVV10": -0.2, "rev-vdW-DF2": -0.18, "RPBE-D3": -0.19, "HSE06-D3": -0.25, "ωB97M-V": -0.22}, {"member": "Cl2", "note": "0.8 per nm²; Cl partly bonded to the surface's H at 1.96 Å; the search also met a lower product of a reaction, at -3.14 eV in r²SCAN+rVV10; its class is unchecked against measurements", "r²SCAN+rVV10": -0.31, "rev-vdW-DF2": -0.34, "RPBE-D3": -0.29, "HSE06-D3": -0.3, "ωB97M-V": -0.08}, {"member": "BCl3", "note": "0.8 per nm²; B bonded to the surface's H at 1.44 Å; its class is unchecked against measurements", "r²SCAN+rVV10": -0.29, "rev-vdW-DF2": -0.29, "RPBE-D3": -0.32, "HSE06-D3": -0.42, "ωB97M-V": -0.24}], "agreement": {"margin": 0.05, "all methods": {"on_each_member's_sign": {"agree": 3, "disagree": 0}, "on_each_pair's_order": {"agree": 0, "disagree": 1, "too_close_to_tell": 2}}, "rev-vdW-DF2 against r²SCAN+rVV10": {"on_each_member's_sign": {"agree": 3, "disagree": 0}, "on_each_pair's_order": {"agree": 2, "disagree": 0, "too_close_to_tell": 1}, "mean_difference": -0.00333, "mean_absolute_difference_as_percent_of_the_mean_size": 6.3, "mean_absolute_difference_in_changes_between_members_as_percent_of_their_mean_size": 45.5}, "RPBE-D3 against r²SCAN+rVV10": {"on_each_member's_sign": {"agree": 3, "disagree": 0}, "on_each_pair's_order": {"agree": 2, "disagree": 0, "too_close_to_tell": 1}, "mean_difference": 0.0, "mean_absolute_difference_as_percent_of_the_mean_size": 7.5, "mean_absolute_difference_in_changes_between_members_as_percent_of_their_mean_size": 45.5}, "HSE06-D3 against r²SCAN+rVV10": {"on_each_member's_sign": {"agree": 3, "disagree": 0}, "on_each_pair's_order": {"agree": 1, "disagree": 0, "too_close_to_tell": 2}, "mean_difference": -0.0567, "mean_absolute_difference_as_percent_of_the_mean_size": 23.8, "mean_absolute_difference_in_changes_between_members_as_percent_of_their_mean_size": 127.3}, "ωB97M-V against r²SCAN+rVV10": {"on_each_member's_sign": {"agree": 3, "disagree": 0}, "on_each_pair's_order": {"agree": 0, "disagree": 1, "too_close_to_tell": 2}, "mean_difference": 0.0867, "mean_absolute_difference_as_percent_of_the_mean_size": 37.5, "mean_absolute_difference_in_changes_between_members_as_percent_of_their_mean_size": 227.3}}}]}